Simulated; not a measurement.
{"property": "nucleation of a metal on a surface: a small cluster, flat against heaped", "metal": "Ir", "atoms": 4, "substrate": "Rh(111)", "series": ["Ir clusters on Rh(111), by the number of atoms", "Clusters of 4 atoms on Rh(111), by the metal", "Clusters of 4 Ir atoms, by the substrate"], "slab": "The slab was cut from the bulk crystal, and its lowest 32 atoms are held. Its cell has 64 atoms.", "method": "Plane-wave PAW DFT, with a dipole correction, a 3×3 k-mesh and 0.15 eV of Gaussian smearing, from which the energies are extrapolated to none. PBEsol (cutoff 420 eV) chose the structures. r²SCAN+rVV10 (570 eV) and RPBE (420 eV) relaxed those again wherever they give a value, with no wider search. Each of these has its own lattice constant. In the DFT code each final energy had a search for lower electronic states with collinear spins, which doesn't try every magnetic order. There is no spin–orbit, zero-point or thermal term, and no vibrations were calculated. The free atom is in each method's lowest state, which needn't be the real atom's.", "search": "The learned potentials PET-MAD-S v1.6.0 and PET-OMat-S v1.0.0 (with D3) relaxed 220 random, grown and altered starts, and any that split or came within 4.3 Å of its periodic image was dropped. PBEsol at 420 eV on a 2×2 k-mesh shifted off Γ began to relax 16 of their low structures, and went on with 4, of which 2 had the full settings. A potential also chose some of the relaxations' steps, but every structure here ends on DFT's own forces (at most 0.06 eV/Å, or 0.08 in the other relaxed methods).", "definitions": "A cluster is heaped if an atom sits on top of others, or stands over 1.2 Å above one and clearly further from the slab, so an upright one counts. Any other is called flat, and can be tilted, puckered or even three-dimensional. Either may be a saddle. One under which a bond of the slab has parted counts apart, as reacted. Reactions, alloying and defects weren't searched for. But for their difference, the energies are of the lower of flat and heaped, and a positive binding is a gain.", "known_errors": "This method missed our own marks against measurements. In r²SCAN+rVV10, dimers' binding on metals had a median error of 47% (0.09 eV; always guessing the measured median gives 34%), too strong in 6 of 14, with the right sign in 10 of 11 changes over 0.1 eV. Lone atoms' binding, nearly all on metals, had a median error of 26% (0.53 eV; always guessing the measured median gives 15%), too strong in 21 of 26, with the right sign in 48 of 62 changes over 0.1 eV. Whether the flat cluster of six is the lower gave the observed wetting in 50 of 59 pairs, and wrongly said 'wets' in 9 and 'does not wet' in 0, while guessing that metals alone are wetted gets 50. No nitride, silica or passivated face was among these. A search of twice the effort from another seed, on 25 random pairs of this sort, ended over 0.1 eV lower for 8 of 129 structures and as much higher for 1 (by at most 1.2 eV, or 11% of that one's binding against free atoms). It found 6 forms that the first hadn't, and missed 3. With a denser mesh (and a metal one layer thicker) or a wider sheet, the binding per atom of 12 clusters of four against free atoms moved by at most 0.09 eV (2%). Heaped less flat moved by at most 0.11 eV (10% of its mean size), but for one case whose new search missed the lowest heap, by 2.0 eV.", "doubts": ["Some of these results are doubtful; see the notes after them."], "energies_eV": {"heaped less flat, for the whole cluster (positive if flat is lower)": {"PBEsol": 0.76, "r²SCAN+rVV10": 0.92, "RPBE": 0.5}, "binding per atom, against lone adatoms": {"PBEsol": 1.01, "r²SCAN+rVV10": 0.92, "RPBE": 0.81}, "binding of the last atom, against a lone adatom": {"PBEsol": 1.48, "r²SCAN+rVV10": 1.48, "RPBE": 1.08}, "energy per atom over the bulk metal": {"PBEsol": 1.51, "r²SCAN+rVV10": 1.5, "RPBE": 1.28}, "binding per atom, against free atoms": {"PBEsol": 6.87, "r²SCAN+rVV10": 6.08, "RPBE": 5.25}, "binding against two clusters, of 2 and 2 atoms": {"PBEsol": 1.87, "r²SCAN+rVV10": 1.9, "RPBE": 1.52}}, "agreement_on_the_sign": {"heaped less flat, for the whole cluster (positive if flat is lower)": "all 3 methods agree", "binding per atom, against lone adatoms": "all 3 methods agree"}, "structures_in_PBEsol": {"surface_cell_ang": [[10.69, 0.0], [5.35, 9.26]], "flat": {"shape": "planar", "raised_atoms": 0, "distances_between_neighbours_ang": [2.4, 2.4, 2.45, 2.47], "each_atom's_nearest_in_the_slab_ang": ["Rh 2.50, Rh 2.61, Rh 2.66", "Rh 2.50, Rh 2.61, Rh 2.65", "Rh 2.46, Rh 2.63, Rh 2.67", "Rh 2.46, Rh 2.63, Rh 2.67"], "heights_over_the_clean_slab's_highest_atom_but_H_ang": [2.06, 2.06, 2.03, 2.03], "largest_move_of_a_slab_atom_but_H_ang": 0.13, "bader_charge_e": -0.18, "atoms'_Hirshfeld_moments_muB": [0.0, 0.0, 0.0, 0.0], "moment_of_the_cell_muB": 0.0, "work_function_eV": 5.09, "binding_within_the_cluster_lifted_off_and_frozen_eV": 15.75, "binding_of_that_frozen_cluster_to_the_slab_eV": 11.71, "distance_to_its_periodic_image_ang": 7.4, "atoms_from_its_middle_ang": ["Ir -0.42 1.67 0.02", "Ir -1.66 -0.47 0.02", "Ir 0.43 -1.66 -0.02", "Ir 1.65 0.46 -0.02"], "nearest_slab_atoms_ang": ["Rh -0.66 -1.18 -2.17", "Rh 0.69 1.16 -2.17", "Rh -2.02 1.17 -1.99", "Rh 2.11 -1.22 -1.99", "Rh -3.33 -1.18 -1.92", "Rh -0.64 3.48 -1.92", "Rh 0.70 -3.51 -1.92", "Rh 3.39 1.15 -1.92"]}, "heaped": {"shape": "three-dimensional", "raised_atoms": 1, "distances_between_neighbours_ang": [2.43, 2.44, 2.44, 2.61, 2.61, 2.61], "each_atom's_nearest_in_the_slab_ang": ["Rh 2.49, Rh 2.49, Rh 2.57", "Rh 2.49, Rh 2.49, Rh 2.57", "Rh 3.99", "Rh 2.49, Rh 2.49, Rh 2.57"], "heights_over_the_clean_slab's_highest_atom_but_H_ang": [1.96, 1.96, 3.87, 1.96], "largest_move_of_a_slab_atom_but_H_ang": 0.12, "bader_charge_e": -0.11, "atoms'_Hirshfeld_moments_muB": [0.0, 0.0, 0.0, 0.0], "moment_of_the_cell_muB": 0.0, "work_function_eV": 4.75, "binding_within_the_cluster_lifted_off_and_frozen_eV": 14.42, "binding_of_that_frozen_cluster_to_the_slab_eV": 12.29, "distance_to_its_periodic_image_ang": 8.1, "atoms_from_its_middle_ang": ["Ir 1.31 -0.75 -0.48", "Ir 0.00 1.51 -0.48", "Ir 0.00 0.00 1.43", "Ir -1.31 -0.75 -0.48"], "nearest_slab_atoms_ang": ["Rh 2.74 0.01 -2.37", "Rh 1.38 2.37 -2.37", "Rh -1.38 2.37 -2.37", "Rh -2.74 0.01 -2.37", "Rh -1.36 -2.38 -2.37", "Rh 1.37 -2.38 -2.37", "Rh 0.00 0.00 -2.56"]}}, "lone_adatom": {"binding_against_the_free_atom_eV": {"PBEsol": 5.85, "r²SCAN+rVV10": 5.16, "RPBE": 4.45}, "in_PBEsol": {"each_atom's_nearest_in_the_slab_ang": ["Rh 2.41, Rh 2.41, Rh 2.41"], "heights_over_the_clean_slab's_highest_atom_but_H_ang": [1.8], "largest_move_of_a_slab_atom_but_H_ang": 0.14, "bader_charge_e": -0.11, "atoms'_Hirshfeld_moments_muB": [0.0], "moment_of_the_cell_muB": 0.0, "work_function_eV": 4.94}}, "free_atom's_unpaired_electrons": {"PBEsol": 3.0, "r²SCAN+rVV10": 3.0, "RPBE": 3.0}, "bulk_metal_cohesive_energy_eV": {"PBEsol": 8.38, "r²SCAN+rVV10": 7.58, "RPBE": 6.53}, "clean_slab_in_PBEsol": {"work_function_eV": 5.29}, "other_runs": "Those of the lone adatom, the clean slab and the other references are in this pair's record of two atoms, and each smaller cluster's in its own.", "notes_on_the_results": {"doubts": ["The clean slab is magnetic in r²SCAN+rVV10, which may be an artefact, and the energies there include whatever of that magnetism the metal quenches."]}, "run_times": ["search for a cluster's structures on the learned potential PET-MAD-S v1.6.0 (68 atoms): 271 s on 8 vCPUs (Intel Xeon).", "search for a cluster's structures on the learned potential PET-OMat-S v1.0.0 (68 atoms): 130 s on 8 vCPUs (Intel Xeon).", "PBEsol points of a first look at a cluster (first steps chosen on PET-MAD-S v1.6.0, corrected to them), in the DFT code, 11 runs (68 atoms): 136 to 274 s each on 8 vCPUs (AMD EPYC, Intel Xeon).", "PBEsol points of a first look at a cluster (first steps chosen on PET-OMat-S v1.0.0, corrected to them), in the DFT code, 5 runs (68 atoms): 146 to 235 s each on 8 vCPUs (AMD EPYC).", "PBEsol points that relax a cluster, with the search for lower states (first steps chosen on PET-MAD-S v1.6.0, corrected to them), in the DFT code, 2 runs (68 atoms): 267 to 514 s each on 16 vCPUs (AMD EPYC, Intel Xeon).", "r²SCAN+rVV10 points that relax a cluster, with the search for lower states (first steps chosen on PET-MAD-S v1.6.0, corrected to them), in the DFT code, 2 runs (68 atoms): 1,217 to 1,765 s each on 16 vCPUs (AMD EPYC, Intel Xeon).", "RPBE points that relax a cluster, with the search for lower states (first steps chosen on PET-MAD-S v1.6.0, corrected to them), in the DFT code, 2 runs (68 atoms): 515 to 609 s each on 16 vCPUs (AMD EPYC, Intel Xeon).", "PBEsol single points of a cluster lifted off its slab, with the search for lower states, in the DFT code, 2 runs (4 atoms): 71 to 95 s each on 8 vCPUs (AMD EPYC, Intel Xeon)."]}